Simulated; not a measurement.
{"subject": "Diffusion of Sn in place of Si, with one Si vacancy, along the (011) twin boundary of TiSi2 (C54)", "series": ["Vacancies, alone or with a guest, diffusing along the (011) twin boundary of TiSi2 (C54), in which the moving element changes", "Diffusion of Sn in place of Si, with one Si vacancy, along grain boundaries of TiSi2 (C54), in which the boundary changes"], "method": "Plane-wave PAW r²SCAN, at a cutoff of 360 eV, with no spin–orbit coupling, zero-point energy, tunnelling or entropy. The periodic cell has 192 sites and one defect, 11.2 Å from its images. Its size is fixed, as are the atoms at its second boundary, 12.0 Å away. The perfect crystal's cell has 96 sites, and meshes that are about as dense. A learned potential proposed the defect's forms and the hops between them, some of several atoms at once, within about 4.5 Å of the boundary. An optimiser of ours then relaxed on r²SCAN's forces the forms that might be lowest, and the forms and saddles of the lowest routes, aiming at 0.03 eV/Å, on 4 k-points and with a Gaussian smearing of 0.25 eV. Those runs had no spin. It passed by those of the host's hops that the potential, corrected by the case's DFT results, put about 0.3 eV or more under their route's top. Hops in which atoms pass from site to site in a ring round the cell, or that take an antisite about half its width from the rest of the defect, were left out. Each relaxed hop was traced from end to end, in steps that move no atom by more than about 1 Å, so a short one may have no points but its ends and its top. No frequencies were calculated. Each energy is a single point on 22 k-points, with a search for lower electronic states, extrapolated from a smearing of 0.15 eV. There the program solves a few k-points and interpolates to the rest, and the search's trials take a coarser mesh. The other methods are such single points on r²SCAN's deciding structures, on 22 k-points, scaled to their own volume of TiSi2: PBEsol (330 eV, lengths × 0.996) and RPBE (330 eV, lengths × 1.0114). Lengths, charges and moments are r²SCAN's. A route is a chain of hops that carries Sn on without end, at least partly along the named direction, and its migration barrier is its highest point over that defect's lowest form. A guest and its vacancy or extra atom travel together, within about half the cell's width, so routes on which they part are left out. Of the host's atoms only Si was sent from site to site, so forms and routes with antisites weren't sought, though any that turned up count. They could raise or lower the barrier. Each migration barrier counts from the lowest state in its own cell, so where the boundary binds the mover it can have a higher one than the crystal and still carry more.", "known_errors": "In random cases without a gap, a second search, twice as hard and on another potential, changed the easiest direction's value by 0.03 eV on average (2% of the mean value), and by over 0.1 eV in 4 of 32, and the other direction's by 0.02 eV on average (1% of the mean value), and by over 0.1 eV in 3 of 32. In tests, mostly of metals' grain boundaries, a new search in a cell of about twice the area changed the easiest direction's value by 0.15 eV on average (8% of the mean value), and by over 0.1 eV in 7 of 12, and the other direction's by 0.13 eV on average (6% of the mean value), and by over 0.1 eV in 3 of 11. One ordered boundary or interface at 0 K isn't a real one, which is more disordered and has many routes. ", "lab_check": "Too few measurements could be compared to pass or fail our migration barriers in conducting compounds. The mean error of r²SCAN was 1.56 eV for 3 loosely measured activation energies of guests in films of TiN (205% of their size, with all of ours too high). Such measurements disagree widely, and a film may have open gaps between its grains.", "clean_boundary": {"method": "r²SCAN", "crystal": "C54", "disorientation_deg": 88.03, "energy_J_m2": 0.273, "excess_volume_A": 0.12, "work_of_separation_J_m2": 3.71, "roomiest_hole_radius_A": 2.19, "roomiest_hole_radius_in_the_bulk_A": 1.74, "repeat_in_coincidence_cells": 1, "found_by": "A search of 1,394 trials on interatomic potentials, ranked by the learned PET-MAD, varied the grains' slide, the boundary's number of atoms and its repeat, at the crystal's composition. r²SCAN relaxed the lowest candidates, and this is the lowest of those that ended soundly, or the simplest that ties with it."}, "in_the_perfect_crystal": [{"defect": "Sn in place of Si, with one Si vacancy", "searched": {"PET-MAD": {"starts": 48, "forms": 21, "paths": 64}, "r²SCAN": {"forms": 6, "paths": 6, "further_tops_looked_at": 2}}, "forms": [{"form": "A", "Sn": {"neighbours_A": {"Ti": [2.62, 2.73, 2.74, 2.87, 2.89], "Si": [2.74, 2.76, 2.77, 2.95, 3.03, 3.03, 3.27, 3.36]}, "next_atom_beyond_those_A": 4.04, "Voronoi_volume_A3": 17.3, "from_the_nearest_Si_site_A": 0.22, "Bader_charge_e": -0.29}, "emptiest_Si_site_before_it_was_emptied": {"neighbours_A": {"Si": [2.52, 2.52, 2.67, 2.79, 2.79, 3.19, 3.19, 3.19, 3.19], "Ti": [2.55, 2.55, 2.74, 2.74, 2.78]}, "next_atom_beyond_those_A": 4.18, "Voronoi_volume_A3": 13.9}, "nearest_atom_to_that_site_now_A": 2.3, "Sn_to_that_A": 2.3, "over_the_lowest_form_eV": {"r²SCAN": 0.0}}, {"form": "B", "Sn": {"neighbours_A": {"Si": [2.61, 2.61, 2.98, 2.98, 3.05, 3.05, 3.37, 3.37], "Ti": [2.71, 2.71, 2.72, 2.72, 3.1]}, "next_atom_beyond_those_A": 3.9, "Voronoi_volume_A3": 17.1, "from_the_nearest_Si_site_A": 0.31, "Bader_charge_e": -0.3}, "emptiest_Si_site_before_it_was_emptied": {"neighbours_A": {"Si": [2.52, 2.52, 2.67, 2.79, 2.79, 3.19, 3.19, 3.19, 3.19], "Ti": [2.55, 2.55, 2.74, 2.74, 2.78]}, "next_atom_beyond_those_A": 4.18, "Voronoi_volume_A3": 13.9}, "nearest_atom_to_that_site_now_A": 2.36, "Sn_to_that_A": 2.36, "over_the_lowest_form_eV": {"r²SCAN": 0.05}}, {"form": "C", "Sn": {"neighbours_A": {"Ti": [2.61, 2.67, 2.77, 2.78, 2.94], "Si": [2.61, 2.74, 2.87, 2.92, 3.06, 3.21, 3.24, 3.3]}, "next_atom_beyond_those_A": 4.05, "Voronoi_volume_A3": 16.7, "from_the_nearest_Si_site_A": 0.2, "Bader_charge_e": -0.42}, "emptiest_Si_site_before_it_was_emptied": {"neighbours_A": {"Si": [2.52, 2.52, 2.67, 2.79, 2.79, 3.19, 3.19, 3.19, 3.19], "Ti": [2.55, 2.55, 2.74, 2.74, 2.78]}, "next_atom_beyond_those_A": 4.18, "Voronoi_volume_A3": 13.9}, "nearest_atom_to_that_site_now_A": 2.54, "Sn_to_that_A": 2.59, "over_the_lowest_form_eV": {"r²SCAN": 0.19}}, {"form": "D", "Sn": {"neighbours_A": {"Ti": [2.65, 2.65, 2.79, 2.8, 2.86], "Si": [2.66, 2.66, 2.83, 2.85, 2.86, 3.17, 3.18, 3.18, 3.22]}, "next_atom_beyond_those_A": 4.19, "Voronoi_volume_A3": 15.3, "from_the_nearest_Si_site_A": 0.01, "Bader_charge_e": -0.28}, "emptiest_Si_site_before_it_was_emptied": {"neighbours_A": {"Si": [2.52, 2.52, 2.67, 2.79, 2.79, 3.19, 3.19, 3.19, 3.19], "Ti": [2.55, 2.55, 2.74, 2.74, 2.78]}, "next_atom_beyond_those_A": 4.18, "Voronoi_volume_A3": 13.9}, "nearest_atom_to_that_site_now_A": 2.52, "Sn_to_that_A": 4.75, "over_the_lowest_form_eV": {"r²SCAN": 0.34}}, {"form": "E", "Sn": {"neighbours_A": {"Ti": [2.64, 2.64, 2.82, 2.82, 2.84], "Si": [2.67, 2.67, 2.8, 2.85, 2.85, 3.18, 3.18, 3.2, 3.2]}, "next_atom_beyond_those_A": 4.21, "Voronoi_volume_A3": 15.3, "from_the_nearest_Si_site_A": 0.01, "Bader_charge_e": -0.29}, "emptiest_Si_site_before_it_was_emptied": {"neighbours_A": {"Si": [2.52, 2.52, 2.67, 2.79, 2.79, 3.19, 3.19, 3.19, 3.19], "Ti": [2.55, 2.55, 2.74, 2.74, 2.78]}, "next_atom_beyond_those_A": 4.18, "Voronoi_volume_A3": 13.9}, "nearest_atom_to_that_site_now_A": 2.52, "Sn_to_that_A": 5.48, "over_the_lowest_form_eV": {"r²SCAN": 0.35}}], "main_hops": [{"hop": 1, "between_forms": ["C", "C"], "atoms_that_move_A": [["Sn", 2.39]], "Sn_at_the_top": {"neighbours_A": {"Si": [2.53, 2.53], "Ti": [2.58, 2.62, 2.62, 3.02, 3.02]}, "next_atom_beyond_those_A": 3.59, "Voronoi_volume_A3": 18.7, "Bader_charge_e": -0.54}, "top_over_its_two_ends_eV": {"r²SCAN": [0.56, 0.56]}, "top_over_the_lowest_form_eV": {"r²SCAN": 0.75}}, {"hop": 2, "between_forms": ["one that isn't listed", "E"], "atoms_that_move_A": [["Si", 2.63]], "Si_at_the_top": {"neighbours_A": {"Ti": [2.43, 2.43], "Si": [2.56, 2.56, 2.57, 2.57]}, "next_atom_beyond_those_A": 3.15, "Voronoi_volume_A3": 16.6, "Bader_charge_e": -0.59}, "top_over_the_lowest_form_eV": {"r²SCAN": 0.75}}, {"hop": 3, "between_forms": ["E", "D"], "atoms_that_move_A": [["Si", 2.66]], "Si_at_the_top": {"neighbours_A": {"Si": [2.3, 2.35], "Ti": [2.47, 2.51, 2.52, 2.81, 2.99]}, "next_atom_beyond_those_A": 3.49, "Voronoi_volume_A3": 16.7, "Bader_charge_e": -0.74}, "top_over_its_two_ends_eV": {"r²SCAN": [0.45, 0.46]}, "top_over_the_lowest_form_eV": {"r²SCAN": 0.79}}], "lowest_route_in_any_direction": {"hops_in_a_repeat": 10, "repeat_A": 4.75, "highest_hop": 3, "migration_barrier_eV": {"r²SCAN": 0.79, "PBEsol": 0.93, "RPBE": 0.83}}}], "at_the_boundary": [{"defect": "Sn in place of Si, with one Si vacancy", "searched": {"PET-MAD": {"starts": 102, "forms": 91, "paths": 342}, "r²SCAN": {"forms": 23, "paths": 18, "further_tops_looked_at": 15}}, "forms": [{"form": "A", "Sn": {"height_A": 0.04, "neighbours_A": {"Ti": [2.63, 2.71, 2.75, 3.24, 3.31], "Si": [2.91, 2.97, 3.17, 3.19, 3.23, 3.28, 3.31]}, "next_atom_beyond_those_A": 3.36, "Voronoi_volume_A3": 19.9, "from_the_nearest_Si_site_A": 1.14, "Bader_charge_e": -0.17}, "emptiest_Si_site_before_it_was_emptied": {"height_A": 1.15, "neighbours_A": {"Si": [2.31, 2.47, 2.7, 2.71], "Ti": [2.48, 2.59, 2.66, 2.79, 2.84]}, "next_atom_beyond_those_A": 3.07, "Voronoi_volume_A3": 14.1}, "nearest_atom_to_that_site_now_A": 1.22, "Sn_to_that_A": 1.22, "over_the_lowest_form_eV": {"r²SCAN": 0.0}}, {"form": "B", "Sn": {"height_A": 1.09, "neighbours_A": {"Si": [2.48, 2.65, 2.78, 2.83, 3.15, 3.17, 3.18], "Ti": [2.6, 2.71, 2.8, 2.81, 2.93]}, "next_atom_beyond_those_A": 3.87, "Voronoi_volume_A3": 16.0, "from_the_nearest_Si_site_A": 0.09, "Bader_charge_e": -0.36}, "emptiest_Si_site_before_it_was_emptied": {"height_A": 1.15, "neighbours_A": {"Si": [2.31, 2.47, 2.7, 2.71], "Ti": [2.48, 2.59, 2.66, 2.79, 2.84]}, "next_atom_beyond_those_A": 3.07, "Voronoi_volume_A3": 14.1}, "nearest_atom_to_that_site_now_A": 2.18, "Sn_to_that_A": 5.18, "over_the_lowest_form_eV": {"r²SCAN": 1.17}}, {"form": "C", "Sn": {"height_A": 1.08, "neighbours_A": {"Si": [2.47, 2.65, 2.78, 2.85, 3.16, 3.17, 3.18], "Ti": [2.6, 2.71, 2.79, 2.83, 2.93]}, "next_atom_beyond_those_A": 3.88, "Voronoi_volume_A3": 16.0, "from_the_nearest_Si_site_A": 0.11, "Bader_charge_e": -0.37}, "emptiest_Si_site_before_it_was_emptied": {"height_A": 1.15, "neighbours_A": {"Si": [2.31, 2.47, 2.7, 2.71], "Ti": [2.48, 2.59, 2.66, 2.79, 2.84]}, "next_atom_beyond_those_A": 3.07, "Voronoi_volume_A3": 14.1}, "nearest_atom_to_that_site_now_A": 2.22, "Sn_to_that_A": 5.2, "over_the_lowest_form_eV": {"r²SCAN": 1.17}}], "main_hops": [{"hop": 1, "between_forms": ["one that isn't listed", "one that isn't listed"], "atoms_that_move_A": [["Si", 2.12]], "Si_at_the_top": {"height_A": 0.3, "neighbours_A": {"Ti": [2.49, 2.5], "Si": [2.51]}, "next_atom_beyond_those_A": 2.83, "Voronoi_volume_A3": 18.3, "Bader_charge_e": -0.54}, "top_over_the_lowest_form_eV": {"r²SCAN": 1.59}}, {"hop": 2, "between_forms": ["one that isn't listed", "C"], "atoms_that_move_A": [["Si", 2.15]], "Si_at_the_top": {"height_A": 0.3, "neighbours_A": {"Ti": [2.46, 2.49], "Si": [2.53]}, "next_atom_beyond_those_A": 2.8, "Voronoi_volume_A3": 18.3, "Bader_charge_e": -0.54}, "top_over_the_lowest_form_eV": {"r²SCAN": 1.6}}, {"hop": 3, "between_forms": ["one that isn't listed", "one that isn't listed"], "atoms_that_move_A": [["Si", 2.47]], "Si_at_the_top": {"height_A": 1.33, "neighbours_A": {"Si": [2.45, 2.69, 2.83, 2.88], "Ti": [2.47, 2.48, 3.01]}, "next_atom_beyond_those_A": 3.13, "Voronoi_volume_A3": 17.5, "Bader_charge_e": -0.48}, "top_over_the_lowest_form_eV": {"r²SCAN": 1.62}}, {"hop": 4, "between_forms": ["A", "B"], "atoms_that_move_A": [["Si", 2.58], ["Si", 2.36], ["Sn", 1.07]], "Sn_at_the_top": {"height_A": 0.98, "neighbours_A": {"Si": [2.55, 2.68, 2.79, 2.87, 3.16, 3.18, 3.25], "Ti": [2.65, 2.7, 2.78, 2.86, 2.94]}, "next_atom_beyond_those_A": 3.7, "Voronoi_volume_A3": 16.5, "Bader_charge_e": -0.33}, "top_over_its_two_ends_eV": {"r²SCAN": [1.66, 0.49]}, "top_over_the_lowest_form_eV": {"r²SCAN": 1.66}}, {"hop": 5, "between_forms": ["A", "C"], "atoms_that_move_A": [["Si", 2.7], ["Si", 2.67], ["Sn", 1.07]], "Sn_at_the_top": {"height_A": 1.06, "neighbours_A": {"Si": [2.48, 2.61, 2.81, 2.87, 3.14, 3.17, 3.25], "Ti": [2.62, 2.71, 2.83, 2.85, 2.86]}, "next_atom_beyond_those_A": 3.73, "Voronoi_volume_A3": 16.1, "Bader_charge_e": -0.34}, "top_over_its_two_ends_eV": {"r²SCAN": [1.71, 0.54]}, "top_over_the_lowest_form_eV": {"r²SCAN": 1.71}}], "lowest_route_along_[100]": {"hops_in_a_repeat": 14, "repeat_A": {"[100]": 4.78, "[01-1]": 0.0}, "highest_hop": 5, "migration_barrier_eV": {"r²SCAN": 1.71, "PBEsol": 1.75, "RPBE": 1.68}}, "lowest_route_along_[01-1]": {"hops_in_a_repeat": 36, "repeat_A": {"[100]": 0.0, "[01-1]": 5.92}, "highest_hop": 4, "migration_barrier_eV": {"r²SCAN": 1.66, "PBEsol": 1.75, "RPBE": 1.65}}}], "result": {"in the perfect crystal": {"migration_barrier_eV": {"r²SCAN": 0.79, "PBEsol": 0.93, "RPBE": 0.83}}, "along [100]": {"migration_barrier_eV": {"r²SCAN": 1.71, "PBEsol": 1.75, "RPBE": 1.68}}, "along [01-1]": {"migration_barrier_eV": {"r²SCAN": 1.66, "PBEsol": 1.75, "RPBE": 1.65}}, "segregation_energy_eV_negative_if_bound": {"r²SCAN": -0.98, "PBEsol": -1.12, "RPBE": -1.03}, "easiest_top_over_the_lowest_state_in_the_perfect_crystal_eV": {"r²SCAN": 0.68, "PBEsol": 0.63, "RPBE": 0.62}, "easiest_direction_less_the_perfect_crystal_eV": {"r²SCAN": 0.86, "PBEsol": 0.82, "RPBE": 0.82}, "agreement": "The methods agree on the sign. In r²SCAN, PBEsol and RPBE the migration barrier is higher along the boundary. They span 0.04 eV, or 5% of the largest.", "with_the_segregation_energy_counted": {"about": "That difference plus the segregation energy is the change in the activation energy of the flux that this defect carries, while it's dilute and in equilibrium with the perfect crystal. A strongly bound one soon fills its sites, and then gains less. Another defect may carry more.", "easiest_direction_less_the_perfect_crystal_eV": {"r²SCAN": -0.12, "PBEsol": -0.3, "RPBE": -0.21}, "agreement": "The methods agree on the sign. In r²SCAN, PBEsol and RPBE that flux has a lower activation energy along the boundary. They span 0.18 eV, or 60% of the largest."}, "log10_rates": {"about": "The common logarithm of (kT/h) exp(−E/kT), per second, with that migration barrier as E. The prefactor is assumed, and entropies and correlation are left out, so it may be off by a few powers of ten. It's for a defect that is already there.", "at_100_C": {"easiest direction": {"r²SCAN": -9.5, "PBEsol": -10.7, "RPBE": -9.4, "spread": 1.3}, "perfect crystal": {"r²SCAN": 2.2, "PBEsol": 0.3, "RPBE": 1.7, "spread": 1.9}}, "at_400_C": {"easiest direction": {"r²SCAN": 0.7, "PBEsol": 0.0, "RPBE": 0.8, "spread": 0.8}, "perfect crystal": {"r²SCAN": 7.2, "PBEsol": 6.2, "RPBE": 6.9, "spread": 1.0}}}}, "structures": {"of": "Sn in place of Si, with one Si vacancy, at the boundary, relaxed in r²SCAN", "cell_A": [[9.5577, 5.9227, 0.0], [-9.5577, 5.9227, 0.0], [0.0, 0.0, 23.9105]], "boundary_at_z_A": 11.96, "symbols": "Ti Ti Ti Ti Ti Ti Ti Ti Si Si Si Si Si Si Si Si Si Si Si Si Si Si Si Si Si Si Si Si Si Si Si Si Si Si Si Si Si Si Si Si Ti Ti Ti Ti Ti Ti Ti Ti Ti Ti Ti Ti Ti Ti Ti Ti Ti Ti Ti Ti Ti Ti Ti Ti Ti Ti Ti Ti Ti Ti Ti Ti Ti Ti Ti Ti Ti Ti Ti Ti Ti Ti Ti Ti Ti Ti Ti Ti Ti Ti Ti Ti Ti Ti Ti Ti Si Si Si Si Si Si Si Si Si Si Si Si Si Si Si Si Si Si Si Si Si Si Si Si Si Si Si Si Si Si Si Si Si Si Si Si Si Si Si Si Si Si Si Si Si Si Si Si Si Si Si Si Si Si Si Si Si Si Si Si Si Si Si Si Si Si Si Si Si Si Si Si Si Si Si Si Si Si Si Si Si Si Si Si Si Si Si Si Si Si Si Si Si Si Sn", "lowest_form_A": [[-4.14, 10.6, 0.0], [-0.64, 7.63, 0.0], [0.64, 4.67, 0.0], [4.14, 1.71, 0.0], [0.64, 10.6, 0.0], [4.14, 7.63, 0.0], [5.42, 10.6, 0.0], [8.92, 7.63, 0.0], [-1.78, 11.53, 1.15], [-3.0, 8.57, 1.15], [-0.6, 9.53, 1.99], [-4.18, 6.57, 1.99], [-0.6, 9.53, 21.92], [-4.18, 6.57, 21.92], [-3.0, 8.57, 22.76], [-1.78, 11.53, 22.76], [3.0, 5.61, 1.15], [1.78, 2.65, 1.15], [4.18, 3.61, 1.99], [0.6, 0.65, 1.99], [4.18, 3.61, 21.92], [0.6, 0.65, 21.92], [1.78, 2.65, 22.76], [3.0, 5.61, 22.76], [3.0, 11.53, 1.15], [1.78, 8.57, 1.15], [4.18, 9.53, 1.99], [0.6, 6.57, 1.99], [4.18, 9.53, 21.92], [0.6, 6.57, 21.92], [1.78, 8.57, 22.76], [3.0, 11.53, 22.76], [7.78, 11.53, 1.15], [6.56, 8.57, 1.15], [8.95, 9.53, 1.99], [5.38, 6.57, 1.99], [8.95, 9.53, 21.92], [5.38, 6.57, 21.92], [6.56, 8.57, 22.76], [7.78, 11.53, 22.76], [-1.78, 7.5, 3.03], [-3.0, 10.46, 3.03], [-0.6, 7.4, 5.99], [-4.18, 10.36, 5.98], [-2.98, 10.27, 9.0], [-1.78, 7.28, 8.92], [-0.57, 7.0, 11.96], [-4.34, 10.22, 11.96], [-2.98, 10.27, 14.91], [-1.78, 7.28, 14.99], [-4.18, 10.36, 17.93], [-0.6, 7.4, 17.92], [-1.78, 7.5, 20.88], [-3.0, 10.46, 20.88], [3.0, 1.57, 3.03], [1.78, 4.54, 3.03], [4.18, 1.48, 5.98], [0.6, 4.44, 5.98], [1.78, 4.33, 8.9], [3.01, 1.39, 8.92], [4.13, 1.24, 11.96], [0.63, 4.21, 11.96], [1.78, 4.33, 15.01], [3.01, 1.39, 14.99], [0.6, 4.44, 17.93], [4.18, 1.48, 17.93], [3.0, 1.57, 20.88], [1.78, 4.54, 20.88], [3.0, 7.5, 3.03], [1.78, 10.46, 3.03], [4.19, 7.4, 5.98], [0.58, 10.36, 6.0], [1.79, 10.26, 8.94], [2.99, 7.32, 8.92], [4.14, 7.15, 11.96], [0.79, 10.16, 11.96], [1.79, 10.26, 14.97], [2.99, 7.32, 14.99], [0.58, 10.36, 17.91], [4.18, 7.4, 17.93], [3.0, 7.5, 20.88], [1.78, 10.45, 20.88], [7.78, 7.5, 3.03], [6.56, 10.46, 3.03], [8.96, 7.39, 5.98], [5.38, 10.36, 5.98], [6.56, 10.27, 8.92], [7.78, 7.3, 8.93], [8.92, 7.16, 11.96], [5.43, 10.14, 11.96], [6.56, 10.27, 14.99], [7.78, 7.3, 14.98], [5.38, 10.36, 17.93], [8.96, 7.39, 17.94], [7.78, 7.49, 20.88], [6.56, 10.46, 20.88], [-4.19, 8.43, 3.98], [-0.59, 11.38, 3.98], [-1.79, 9.44, 5.03], [-2.99, 6.48, 5.03], [-1.8, 11.28, 6.95], [-2.98, 8.33, 6.95], [-4.18, 6.38, 7.98], [-0.62, 9.36, 8.06], [-4.15, 8.25, 10.01], [-0.57, 11.17, 9.94], [-2.99, 6.24, 10.8], [-2.99, 6.24, 13.11], [-4.14, 8.25, 13.9], [-0.57, 11.17, 13.97], [-0.62, 9.36, 15.84], [-4.18, 6.38, 15.94], [-2.98, 8.33, 16.96], [-1.8, 11.28, 16.97], [-2.99, 6.49, 18.88], [-1.79, 9.44, 18.88], [-0.59, 11.38, 19.93], [-4.19, 8.43, 19.93], [0.59, 2.5, 3.98], [4.19, 5.47, 3.98], [2.99, 3.52, 5.02], [1.79, 0.55, 5.03], [3.0, 5.36, 6.92], [1.79, 2.4, 6.93], [0.59, 0.45, 7.99], [4.21, 3.41, 7.98], [0.59, 2.32, 9.95], [4.14, 5.28, 9.92], [2.96, 3.27, 10.8], [1.78, 0.34, 10.79], [1.78, 0.34, 13.12], [2.97, 3.27, 13.11], [0.59, 2.32, 13.96], [4.14, 5.28, 13.99], [4.21, 3.41, 15.93], [0.59, 0.45, 15.92], [1.79, 2.4, 16.98], [3.0, 5.36, 16.99], [1.78, 0.55, 18.89], [2.99, 3.52, 18.89], [4.19, 5.47, 19.93], [0.59, 2.5, 19.93], [0.58, 8.43, 3.98], [4.19, 11.39, 3.98], [2.99, 9.44, 5.03], [1.79, 6.48, 5.03], [2.99, 11.28, 6.93], [1.78, 8.33, 6.94], [0.6, 6.38, 7.98], [4.2, 9.34, 7.97], [0.58, 8.22, 10.0], [4.19, 11.2, 9.96], [3.04, 9.19, 10.8], [1.79, 6.22, 10.79], [1.79, 6.22, 13.12], [3.04, 9.19, 13.11], [0.57, 8.22, 13.91], [4.19, 11.2, 13.95], [4.2, 9.34, 15.94], [0.6, 6.38, 15.93], [1.78, 8.33, 16.97], [2.99, 11.28, 16.98], [1.79, 6.48, 18.88], [2.99, 9.44, 18.88], [4.19, 11.39, 19.93], [0.58, 8.43, 19.92], [5.37, 8.43, 3.98], [8.97, 11.39, 3.98], [7.77, 9.44, 5.03], [6.57, 6.48, 5.03], [7.77, 11.27, 6.92], [6.57, 8.32, 6.93], [5.38, 6.36, 7.98], [8.97, 9.32, 7.96], [5.38, 8.24, 9.95], [8.97, 11.16, 9.93], [7.78, 9.19, 10.8], [6.54, 6.25, 10.8], [6.55, 6.24, 13.1], [7.78, 9.19, 13.11], [5.39, 8.24, 13.96], [8.97, 11.16, 13.98], [8.97, 9.32, 15.95], [5.38, 6.36, 15.93], [6.57, 8.32, 16.98], [7.77, 11.27, 16.99], [6.57, 6.48, 18.88], [7.77, 9.44, 18.89], [8.97, 11.39, 19.93], [5.37, 8.43, 19.93], [-1.83, 9.45, 11.91]], "top_of_the_easiest_route_A": [[-4.14, 10.6, 0.0], [-0.64, 7.63, 0.0], [0.64, 4.67, 0.0], [4.14, 1.71, 0.0], [0.64, 10.6, 0.0], [4.14, 7.63, 0.0], [5.42, 10.6, 0.0], [8.92, 7.63, 0.0], [-1.78, 11.53, 1.15], [-3.0, 8.57, 1.15], [-0.6, 9.53, 1.99], [-4.18, 6.57, 1.99], [-0.6, 9.53, 21.92], [-4.18, 6.57, 21.92], [-3.0, 8.57, 22.76], [-1.78, 11.53, 22.76], [3.0, 5.61, 1.15], [1.78, 2.65, 1.15], [4.18, 3.61, 1.99], [0.6, 0.65, 1.99], [4.18, 3.61, 21.92], [0.6, 0.65, 21.92], [1.78, 2.65, 22.76], [3.0, 5.61, 22.76], [3.0, 11.53, 1.15], [1.78, 8.57, 1.15], [4.18, 9.53, 1.99], [0.6, 6.57, 1.99], [4.18, 9.53, 21.92], [0.6, 6.57, 21.92], [1.78, 8.57, 22.76], [3.0, 11.53, 22.76], [7.78, 11.53, 1.15], [6.56, 8.57, 1.15], [8.95, 9.53, 1.99], [5.38, 6.57, 1.99], [8.95, 9.53, 21.92], [5.38, 6.57, 21.92], [6.56, 8.57, 22.76], [7.78, 11.53, 22.76], [-1.78, 7.5, 3.02], [-3.0, 10.46, 3.02], [-0.61, 7.4, 5.97], [-4.19, 10.37, 5.98], [-3.04, 10.29, 8.86], [-1.79, 7.28, 8.87], [-0.59, 7.08, 12.02], [-4.28, 10.17, 11.96], [-3.05, 10.24, 15.03], [-1.77, 7.28, 15.01], [-4.18, 10.36, 17.93], [-0.6, 7.4, 17.94], [-1.78, 7.49, 20.89], [-3.0, 10.46, 20.88], [3.0, 1.58, 3.03], [1.78, 4.54, 3.02], [4.17, 1.48, 5.96], [0.59, 4.44, 5.97], [1.76, 4.34, 8.91], [2.97, 1.38, 8.93], [4.16, 1.25, 11.96], [0.61, 4.22, 11.94], [1.78, 4.35, 15.02], [2.97, 1.37, 14.95], [0.6, 4.43, 17.94], [4.18, 1.47, 17.95], [3.0, 1.57, 20.88], [1.78, 4.53, 20.89], [3.0, 7.5, 3.03], [1.77, 10.46, 3.02], [4.17, 7.41, 5.97], [0.59, 10.36, 5.97], [1.78, 10.27, 8.93], [2.99, 7.32, 8.91], [4.16, 7.13, 11.96], [0.75, 10.12, 11.96], [1.82, 10.21, 15.04], [3.01, 7.3, 15.01], [0.61, 10.35, 17.94], [4.19, 7.39, 17.95], [3.0, 7.49, 20.89], [1.78, 10.45, 20.89], [7.78, 7.5, 3.02], [6.55, 10.46, 3.02], [8.96, 7.4, 5.96], [5.36, 10.36, 5.97], [6.55, 10.28, 8.91], [7.76, 7.32, 8.92], [8.87, 7.22, 11.92], [5.41, 10.13, 11.96], [6.55, 10.27, 14.99], [7.81, 7.28, 14.98], [5.38, 10.36, 17.94], [8.96, 7.4, 17.96], [7.78, 7.5, 20.88], [6.56, 10.45, 20.89], [-4.19, 8.43, 3.98], [-0.59, 11.39, 3.97], [-1.79, 9.44, 5.02], [-3.0, 6.48, 5.01], [-1.79, 11.3, 6.92], [-3.01, 8.32, 6.91], [-4.21, 6.37, 7.96], [-0.6, 9.34, 7.99], [-4.25, 8.21, 9.91], [-0.51, 11.28, 9.94], [-3.0, 6.25, 10.8], [-3.0, 6.24, 13.11], [-4.14, 8.25, 13.92], [-1.32, 9.39, 13.46], [-0.61, 9.35, 15.96], [-4.21, 6.37, 15.93], [-3.0, 8.31, 16.99], [-1.78, 11.3, 16.95], [-2.99, 6.48, 18.9], [-1.79, 9.44, 18.89], [-0.59, 11.38, 19.94], [-4.18, 8.43, 19.93], [0.59, 2.51, 3.97], [4.18, 5.47, 3.97], [2.98, 3.52, 5.02], [1.78, 0.56, 5.01], [2.98, 5.37, 6.92], [1.78, 2.4, 6.92], [0.6, 0.46, 7.95], [4.15, 3.41, 7.95], [0.6, 2.3, 9.95], [4.15, 5.27, 9.93], [2.97, 3.28, 10.8], [1.8, 0.36, 10.93], [0.91, 0.19, 13.61], [2.97, 3.24, 13.12], [0.56, 2.44, 13.93], [4.16, 5.26, 13.99], [4.17, 3.37, 15.94], [0.58, 0.39, 16.02], [1.78, 2.38, 16.96], [3.0, 5.35, 17.0], [1.79, 0.55, 18.9], [2.99, 3.51, 18.89], [4.19, 5.46, 19.93], [0.6, 2.5, 19.94], [0.58, 8.43, 3.98], [4.18, 11.39, 3.97], [2.98, 9.44, 5.02], [1.78, 6.48, 5.02], [2.98, 11.28, 6.93], [1.78, 8.33, 6.93], [0.59, 6.37, 7.96], [4.18, 9.34, 7.97], [0.62, 8.2, 9.97], [4.16, 11.19, 9.96], [3.02, 9.2, 10.81], [1.8, 6.21, 10.8], [1.82, 6.19, 13.11], [3.04, 9.18, 13.12], [0.68, 8.17, 13.99], [4.13, 11.2, 13.93], [4.22, 9.32, 15.94], [0.59, 6.36, 15.96], [1.8, 8.3, 17.02], [3.01, 11.28, 16.99], [1.79, 6.47, 18.9], [3.0, 9.44, 18.9], [4.19, 11.39, 19.94], [0.59, 8.42, 19.94], [5.36, 8.43, 3.97], [8.96, 11.39, 3.97], [7.76, 9.44, 5.01], [6.56, 6.48, 5.02], [7.76, 11.28, 6.91], [6.56, 8.33, 6.92], [5.35, 6.4, 7.96], [8.96, 9.34, 7.96], [5.37, 8.24, 9.96], [8.95, 11.2, 9.94], [7.77, 9.22, 10.79], [6.54, 6.22, 10.8], [6.65, 6.13, 13.12], [7.74, 9.2, 13.11], [5.42, 8.19, 13.95], [8.96, 11.17, 13.98], [8.96, 9.32, 15.96], [5.38, 6.38, 15.94], [6.58, 8.31, 16.98], [7.77, 11.28, 16.99], [6.57, 6.48, 18.89], [7.77, 9.44, 18.9], [8.97, 11.38, 19.94], [5.37, 8.42, 19.94], [-1.87, 9.21, 10.98]]}, "run_times": ["search for forms and paths on the learned potential PET-MAD (191 atoms): 1,963 s on 16 vCPUs (AMD EPYC).", "r²SCAN relaxations of forms, paths and saddles in the DFT code, 14 runs (191 atoms): 11 to 150 s each on one H100.", "force constants on the learned potential PET-MAD, from which DFT's optimiser starts, 11 runs (191 atoms): 52 to 352 s each on 8 vCPUs (AMD EPYC, Intel Xeon).", "search for forms and paths on the learned potential PET-MAD, 14 runs (95 to 191 atoms): 3 to 586 s each on 8 vCPUs (AMD EPYC, Intel Xeon).", "r²SCAN single point, with a search for lower electronic states, in the DFT code, 8 runs (191 atoms): 31 to 38 s each on one H100.", "PBEsol stresses of the perfect crystal, for its lattice, in the DFT code (6 atoms): 76 s on 16 vCPUs (AMD EPYC).", "PBEsol single point, with a search for lower electronic states, in the DFT code, 4 runs (191 atoms): 21 to 22 s each on one H100.", "RPBE stresses of the perfect crystal, for its lattice, in the DFT code (6 atoms): 59 s on 16 vCPUs (AMD EPYC).", "RPBE single point, with a search for lower electronic states, in the DFT code, 4 runs (191 atoms): 20 to 22 s each on one H100.", "r²SCAN single point, with a search for lower electronic states, in the DFT code (192 atoms): 27 s on one H200.", "PBEsol single point, with a search for lower electronic states, in the DFT code (192 atoms): 19 s on one H200.", "RPBE single point, with a search for lower electronic states, in the DFT code (192 atoms): 24 s on one H200.", "r²SCAN relaxations of forms, paths and saddles in the DFT code, 9 runs (95 atoms): 54 to 433 s each on 8 vCPUs (AMD EPYC 9755).", "r²SCAN single point, with a search for lower electronic states, in the DFT code, 9 runs (95 to 96 atoms): 278 to 436 s each on 8 vCPUs (AMD EPYC, AMD EPYC 9755).", "PBEsol single point, with a search for lower electronic states, in the DFT code, 5 runs (95 to 96 atoms): 115 to 230 s each on 8 vCPUs (AMD EPYC, AMD EPYC 9755).", "RPBE single point, with a search for lower electronic states, in the DFT code, 5 runs (95 to 96 atoms): 99 to 225 s each on 8 vCPUs (AMD EPYC, AMD EPYC 9755)."]}